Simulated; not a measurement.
{"formula": "La2P3N7", "space_group": "C2/c", "property": "band gap", "method": {"name": "HSE06, without phonons or spin–orbit coupling, but for the values that name the coupling", "program": "dft", "known_error": "In our tests on 150 semiconductors to which it gave 1 to 4 eV, HSE06 missed the measured gap by 0.3 eV on average, and was up to about 1 eV too narrow in ionic ones."}, "notes": ["HSE06's band edges were sought on its k-mesh, at points where the ground state's bands lie at or near their edges, and where its own levels pointed to a narrower gap. So a place that symmetry doesn't fix is usually taken from those bands, and is only rough.", "Coordinates of k are in the reciprocal axes of the conventional cell."], "values": {"band_gap_eV": 3.96, "gap_type": "indirect", "valence_top_at": "zone-boundary point k = (0, 1, 0)", "conduction_bottom_at": "near k = (0, 0, 0.33)", "least_direct_gap_eV": 4.2, "least_direct_gap_at": "near k = (0.1, 0.06, −0.31)", "band_gap_with_spin_orbit_eV": 3.96}, "structure": {"cell": {"a": 7.851, "b": 10.39, "c": 7.82, "beta": 111.1}, "sites": [["La", "8f", 0.2264, 0.042, 0.4787], ["P", "4e", 0, 0.7436, 0.25], ["P", "8f", 0.1145, 0.273, 0.1338], ["N", "4e", 0, 0.3445, 0.25], ["N", "8f", 0.0293, 0.3472, 0.9303], ["N", "8f", 0.107, 0.1212, 0.1336], ["N", "8f", 0.177, 0.163, 0.7713]], "relaxed_in": "r²SCAN", "starting_structure": "a guess, made by putting other elements into another crystal's structure, and relaxing or resizing it with learned potentials"}, "ground_state": {"method": "r²SCAN", "program": "dft", "energy_above_hull_meV_per_atom": 0, "band_gap_eV": 3.16, "magnetic_order": "none"}, "notes_on_the_results": {"notes": ["Spin–orbit coupling doesn't change the gap in r²SCAN on this structure, and so is taken not to change HSE06's."]}, "run_times": {"this_property": ["HSE06 single point with band energies (24 atoms, 3×3×3 k-mesh, bands at 12 k-points): 34 s on 16 vCPUs (AMD EPYC).", "r²SCAN+SOC single point with band energies (24 atoms, 36 k-points, with a search for the band edges over many further k-points): 19 s on 16 vCPUs (AMD EPYC).", "Together these used 14 vCPU-minutes.", "Of these, the runs added for a study of the band edges with spin–orbit coupling (methods run: r²SCAN+SOC) used 5.1 vCPU-minutes.", "A calculation may also rest on runs that weren't added for it."]}}